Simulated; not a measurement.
{"material": "I4/mmm Ba₂SnO₄(001) on P-3m1 La₂O₂S(0001)", "family": "junctions of semiconductors and insulators", "design": {"substrate": "La2O2S", "film": "Ba2SnO4", "fit": 1}, "method": "One abrupt interface between two stoichiometric slabs in vacuum, at 0 K, with the film strained to the substrate. Each crystal was relaxed beforehand in r²SCAN+rVV10 in VASP. The learned potential PET-MAD ranked its faces and endings, and with D3 chose the arrangement, and but for a ferromagnet set the film's thinning and inner displacements and each slab's far face, which DFT holds as they are. r²SCAN+rVV10 in our DFT code (PAW, 480 eV, dipole correction) relaxed up to 6 Å on each side of the interface, and the same atoms of each slab alone, for up to three pairs of endings. The values are those of the pair with the highest work of separation less what its two cuts cost in the potential. Band edges are those of the unstrained bulk crystals in HSE06, plus any spin–orbit shift from r²SCAN in VASP, lined up by the atoms' potentials in each slab's middle, and followed to the interface along any field there.", "check_against_measurements": {"summary": "The valence offsets were compared with published measurements on 103 pairs, whatever face was measured, and the conduction offsets on 40, many of them derived from measured gaps. They were 0.91 and 0.93 eV off (root mean square). Half of the valence offsets were within 0.38 eV, but 19 missed by over 1 eV, and the worst by 3.9 eV. Sorted afterwards, those with a face that is said to be made neutral by a partly filled plane, or with a warning of a field, did no better than predicting no change, and those with a gap of over 6 eV were about 1.2 eV off. The work and the dipole are unchecked. About a fifth of the library was added after this comparison: most of its magnets, ordered alloys and semimetals, every crystal of over 24 atoms, and those with Pr, Nd or a noble gas.", "properties": {"valence offset": {"bar": "missed, with a mean error in a change of 0.92 eV, against a bar of 0.35 and 1.76 for predicting no change", "least_change_taken_as_resolved": "0.95 eV"}, "conduction offset": {"bar": "missed, with a mean error in a change of 0.70 eV, against a bar of 0.35 and 1.42 for predicting no change", "least_change_taken_as_resolved": "0.95 eV"}}}, "known_limit": "Our DFT code often warns that a k-mesh, which is shifted off Γ, lacks the crystal's symmetry. For 107 bulk crystals with that warning, the HSE06 gaps were within 0.1 eV of VASP's. Its effect on the slabs is untested.", "warnings": ["Nothing tests whether the two crystals would react, or whether this interface could be grown. Other faces, endings or oxygen contents can give very different values."], "substrate": {"formula": "La2O2S", "space_group": "P-3m1", "lattice_lengths_A": [4.042, 4.042, 6.931], "face": "(0001)", "cells_in_the_ending": 1, "outer_planes_before_relaxing": "O, La at 0.6 Å, S at 2.6 Å", "hse06_gap_eV": 4.08, "spin_orbit_coupling_included": true, "bare_ionisation_energy_eV": 5.58, "bare_electron_affinity_eV": 1.49}, "film": {"formula": "Ba2SnO4", "space_group": "I4/mmm", "lattice_lengths_A": [4.144, 4.144, 13.277], "face": "(001)", "cells_in_the_ending": 1, "outer_planes_before_relaxing": "BaO, SnO₂ at 2.1 Å", "hse06_gap_eV": 4.42, "spin_orbit_coupling_included": true, "bare_ionisation_energy_eV": 4.83, "bare_electron_affinity_eV": 0.41}, "fit": "5 cells of Ba₂SnO₄(001) on 6 of La₂O₂S(0001), with [010] along [11-20], in 84.9 Å² and 195 atoms; the film is strained by +1.4% and −2.5% in the plane and +0.6% along its normal", "values": {"valence_offset_eV": -0.35, "conduction_offset_eV": -0.01, "work_of_separation_J_per_m2": 0.54, "shortest_distance_across_A": 2.64, "interface_dipole_eV": -1.1, "alignment": "between types I and II, as the two conduction edges are nearly level"}, "standard_errors": {}, "definitions": {"valence_offset_eV": "The film's valence edge less the substrate's.", "conduction_offset_eV": "The film's conduction edge less the substrate's.", "work_of_separation_J_per_m2": "The energy to part the interface into two relaxed slabs, with the film still strained.", "shortest_distance_across_A": "The shortest distance between an atom of the substrate and one of the film.", "interface_dipole_eV": "How far joining raises the film's levels against the substrate's, from where a common vacuum level puts them."}, "search": ["the learned potential PET-MAD, with D3's dispersion, relaxed 32 placings, and has a work of separation of 0.65 J/m² for this one", "La₂O₂S ends, before relaxing and in one cell of its face, in O, La at 0.6 Å, S at 2.6 Å", "Ba₂SnO₄ ends, before relaxing and in one cell of its face, in BaO, SnO₂ at 2.1 Å"], "other_endings": [], "bonding": "shortest distance across 2.64 Å (Ba–O, the film's atom first); contacts within 1.17 times their covalent radii and 0.7 Å of both atoms' shortest: Ba–O 5.9 per nm² at 2.64–2.92 Å, O–La 3.5 per nm² at 2.67–3.18 Å, Ba–La 1.2 per nm² at 3.59 Å", "structure": {"cell_A": [[4.042, 0.0, 0.0], [0.0, 21.005, 0.0], [0.0, 0.0, 51.84]], "symbols": "O La S La O O La S La O O La S La O O La S La O O La S La O O La S La O O La S La O O La S La O O La S La O O La S La O O La S La O O La S La O O La S La O O La S La O O La S La O O La S La O O La S La O O La S La O O Ba Sn O O Ba O O Ba Sn O O Ba O O Ba Sn O O Ba O O Ba Sn O O Ba O O Ba Sn O O Ba O O Ba Sn O O Ba O O Ba Sn O O Ba O O Ba Sn O O Ba O O Ba Sn O O Ba O O Ba Sn O O Ba O O Ba Sn O O Ba O O Ba Sn O O Ba O O Ba Sn O O Ba O O Ba Sn O O Ba O O Ba Sn O O Ba O", "substrate_atoms": 90, "positions_from_the_learned_potential_A": [[4.04, 2.33, 6.5], [2.02, 1.16, 7.07], [4.04, 0.0, 9.04], [4.04, 2.33, 11.0], [2.02, 1.17, 11.63], [-0.0, 2.33, 13.41], [2.02, 1.17, 14.04], [0.0, 0.0, 15.98], [-0.0, 2.33, 17.93], [2.02, 1.17, 18.56], [-0.0, 2.33, 20.34], [2.02, 1.19, 20.93], [0.01, 20.98, 22.75], [3.98, 2.21, 24.62], [1.89, 1.12, 25.2], [2.02, 5.83, 6.5], [4.04, 4.66, 7.07], [2.02, 3.5, 9.04], [2.01, 5.83, 11.0], [4.04, 4.67, 11.63], [2.02, 5.83, 13.41], [4.04, 4.67, 14.04], [2.02, 3.5, 15.98], [2.02, 5.83, 17.93], [4.04, 4.67, 18.56], [2.02, 5.83, 20.34], [4.04, 4.7, 20.99], [2.03, 3.5, 22.86], [2.27, 5.61, 25.21], [0.3, 4.33, 25.5], [4.04, 9.33, 6.5], [2.02, 8.17, 7.07], [4.04, 7.0, 9.04], [4.04, 9.33, 11.0], [2.02, 8.17, 11.63], [-0.0, 9.34, 13.41], [2.02, 8.17, 14.04], [4.04, 7.0, 15.98], [-0.0, 9.34, 17.93], [2.02, 8.17, 18.56], [-0.0, 9.34, 20.34], [2.01, 8.16, 21.03], [4.0, 6.96, 23.0], [3.86, 9.27, 24.96], [1.8, 7.98, 25.54], [2.02, 12.83, 6.5], [4.04, 11.67, 7.07], [2.02, 10.5, 9.04], [2.01, 12.83, 11.0], [4.04, 11.67, 11.63], [2.02, 12.84, 13.41], [4.04, 11.67, 14.04], [2.02, 10.5, 15.98], [2.02, 12.84, 17.93], [4.04, 11.67, 18.56], [2.02, 12.84, 20.34], [4.04, 11.65, 21.03], [2.01, 10.49, 23.01], [2.3, 13.0, 25.28], [0.22, 11.66, 25.56], [4.04, 16.33, 6.5], [2.02, 15.17, 7.07], [4.04, 14.0, 9.04], [4.04, 16.33, 11.0], [2.02, 15.17, 11.63], [4.04, 16.34, 13.41], [2.02, 15.17, 14.04], [4.04, 14.0, 15.98], [4.04, 16.34, 17.93], [2.02, 15.17, 18.56], [4.04, 16.34, 20.34], [2.02, 15.15, 20.99], [0.01, 14.07, 23.02], [3.95, 16.53, 24.76], [1.94, 15.47, 25.49], [2.02, 19.83, 6.5], [4.04, 18.67, 7.07], [2.02, 17.5, 9.04], [2.01, 19.84, 11.0], [4.04, 18.67, 11.63], [2.02, 19.84, 13.41], [4.04, 18.67, 14.04], [2.02, 17.5, 15.98], [2.02, 19.84, 17.93], [4.04, 18.67, 18.56], [2.02, 19.84, 20.34], [4.04, 18.67, 20.92], [2.0, 17.55, 22.84], [2.09, 19.9, 24.65], [0.11, 18.87, 25.34], [2.82, 9.36, 45.34], [0.81, 7.26, 45.25], [2.82, 9.36, 43.29], [0.8, 9.36, 43.28], [2.82, 7.26, 43.3], [0.8, 7.26, 41.33], [2.83, 9.36, 41.21], [0.8, 7.26, 38.7], [2.83, 9.36, 38.59], [0.8, 7.26, 36.63], [2.83, 7.26, 36.63], [0.8, 9.36, 36.63], [2.83, 5.16, 34.66], [0.8, 7.26, 34.55], [2.84, 9.36, 32.06], [0.79, 7.23, 31.93], [2.84, 9.37, 30.01], [0.82, 9.34, 30.03], [2.81, 7.27, 29.97], [0.82, 7.37, 28.06], [2.65, 5.34, 27.72], [2.82, 5.16, 45.34], [0.81, 3.06, 45.25], [2.82, 5.16, 43.29], [0.8, 5.16, 43.28], [2.82, 3.06, 43.3], [0.8, 3.06, 41.33], [2.83, 5.16, 41.21], [0.8, 3.06, 38.7], [2.83, 5.16, 38.59], [0.8, 3.06, 36.63], [2.83, 3.06, 36.63], [0.8, 5.16, 36.63], [2.83, 0.96, 34.66], [0.8, 3.06, 34.55], [2.79, 5.16, 31.97], [0.8, 3.09, 31.9], [2.79, 5.19, 29.87], [0.77, 5.16, 29.85], [2.83, 3.1, 29.85], [0.87, 2.99, 27.99], [2.92, 0.93, 27.94], [2.82, 0.96, 45.34], [0.81, 19.86, 45.25], [2.82, 0.96, 43.29], [0.8, 0.96, 43.28], [2.82, 19.86, 43.3], [0.8, 19.86, 41.33], [2.83, 0.96, 41.21], [0.8, 19.86, 38.7], [2.83, 0.96, 38.59], [0.8, 19.86, 36.63], [2.83, 19.86, 36.63], [0.8, 0.96, 36.63], [2.83, 17.76, 34.66], [0.8, 19.86, 34.55], [2.86, 1.02, 32.03], [0.82, 19.87, 31.94], [2.86, 0.96, 29.97], [0.84, 0.97, 30.02], [2.84, 19.85, 30.02], [0.71, 19.82, 28.04], [2.83, 17.75, 27.95], [2.82, 17.76, 45.34], [0.81, 15.66, 45.25], [2.82, 17.76, 43.29], [0.8, 17.76, 43.28], [2.82, 15.66, 43.3], [0.8, 15.66, 41.33], [2.83, 17.77, 41.21], [0.8, 15.66, 38.7], [2.83, 17.76, 38.59], [0.8, 15.66, 36.63], [2.83, 15.66, 36.63], [0.8, 17.76, 36.63], [2.83, 13.56, 34.66], [0.8, 15.66, 34.55], [2.83, 17.71, 32.05], [0.79, 15.64, 31.93], [2.83, 17.75, 29.99], [0.81, 17.74, 30.01], [2.82, 15.62, 29.91], [0.92, 15.72, 28.04], [2.71, 13.41, 27.73], [2.82, 13.56, 45.34], [0.81, 11.46, 45.25], [2.82, 13.56, 43.29], [0.8, 13.56, 43.28], [2.82, 11.46, 43.3], [0.8, 11.46, 41.33], [2.83, 13.56, 41.21], [0.8, 11.46, 38.7], [2.83, 13.56, 38.59], [0.8, 11.46, 36.63], [2.83, 11.46, 36.63], [0.8, 13.56, 36.63], [2.83, 9.36, 34.66], [0.8, 11.46, 34.55], [2.8, 13.57, 32.0], [0.8, 11.47, 31.96], [2.8, 13.54, 29.91], [0.78, 13.56, 29.87], [2.83, 11.47, 30.03], [0.74, 11.39, 28.11], [2.91, 9.41, 27.93]], "relaxed_positions_A": [[4.04, 2.33, 6.5], [2.02, 1.16, 7.07], [4.04, 0.0, 9.04], [4.04, 2.33, 11.0], [2.02, 1.17, 11.63], [0.0, 2.33, 13.41], [2.02, 1.17, 14.04], [0.0, 0.0, 15.98], [0.0, 2.33, 17.93], [2.02, 1.17, 18.56], [0.0, 2.33, 20.34], [2.02, 1.19, 20.93], [0.01, 20.97, 22.77], [3.99, 2.23, 24.62], [1.9, 1.14, 25.21], [2.02, 5.83, 6.5], [4.04, 4.66, 7.07], [2.02, 3.5, 9.04], [2.01, 5.83, 11.0], [4.04, 4.67, 11.63], [2.02, 5.83, 13.41], [4.04, 4.67, 14.04], [2.02, 3.5, 15.98], [2.02, 5.83, 17.93], [4.04, 4.67, 18.56], [2.02, 5.83, 20.34], [4.04, 4.7, 20.98], [2.03, 3.52, 22.86], [2.23, 5.63, 25.15], [0.27, 4.37, 25.5], [4.04, 9.33, 6.5], [2.02, 8.17, 7.07], [4.04, 7.0, 9.04], [4.04, 9.33, 11.0], [2.02, 8.17, 11.63], [0.0, 9.34, 13.41], [2.02, 8.17, 14.04], [4.04, 7.0, 15.98], [0.0, 9.34, 17.93], [2.02, 8.17, 18.56], [0.0, 9.34, 20.34], [2.02, 8.16, 21.02], [4.02, 6.95, 23.01], [3.89, 9.27, 24.94], [1.83, 7.99, 25.54], [2.02, 12.83, 6.5], [4.04, 11.67, 7.07], [2.02, 10.5, 9.04], [2.01, 12.83, 11.0], [4.04, 11.67, 11.63], [2.02, 12.84, 13.41], [4.04, 11.67, 14.04], [2.02, 10.5, 15.98], [2.02, 12.84, 17.93], [4.04, 11.67, 18.56], [2.02, 12.84, 20.34], [4.04, 11.66, 21.02], [2.02, 10.5, 23.02], [2.25, 12.98, 25.2], [0.18, 11.67, 25.56], [4.04, 16.33, 6.5], [2.02, 15.17, 7.07], [4.04, 14.0, 9.04], [4.04, 16.33, 11.0], [2.02, 15.17, 11.63], [4.04, 16.34, 13.41], [2.02, 15.17, 14.04], [4.04, 14.0, 15.98], [4.04, 16.34, 17.93], [2.02, 15.17, 18.56], [4.04, 16.34, 20.34], [2.02, 15.15, 20.99], [0.01, 14.05, 23.03], [3.96, 16.51, 24.77], [1.94, 15.43, 25.49], [2.02, 19.83, 6.5], [4.04, 18.67, 7.07], [2.02, 17.5, 9.04], [2.01, 19.84, 11.0], [4.04, 18.67, 11.63], [2.02, 19.84, 13.41], [4.04, 18.67, 14.04], [2.02, 17.5, 15.98], [2.02, 19.84, 17.93], [4.04, 18.67, 18.56], [2.02, 19.84, 20.34], [4.04, 18.67, 20.93], [2.01, 17.54, 22.85], [2.09, 19.9, 24.66], [0.11, 18.86, 25.35], [2.82, 9.37, 45.35], [0.8, 7.27, 45.26], [2.82, 9.37, 43.31], [0.8, 9.37, 43.3], [2.82, 7.27, 43.31], [0.8, 7.27, 41.35], [2.82, 9.37, 41.23], [0.8, 7.27, 38.72], [2.82, 9.37, 38.6], [0.8, 7.27, 36.64], [2.82, 7.27, 36.64], [0.8, 9.37, 36.64], [2.82, 5.17, 34.68], [0.8, 7.27, 34.56], [2.85, 9.36, 32.08], [0.79, 7.24, 31.94], [2.84, 9.37, 30.02], [0.83, 9.35, 30.05], [2.81, 7.28, 29.99], [0.83, 7.37, 28.06], [2.66, 5.33, 27.77], [2.82, 5.17, 45.35], [0.8, 3.06, 45.26], [2.82, 5.17, 43.31], [0.8, 5.16, 43.3], [2.82, 3.07, 43.31], [0.8, 3.06, 41.35], [2.82, 5.17, 41.23], [0.8, 3.06, 38.72], [2.82, 5.17, 38.6], [0.8, 3.06, 36.64], [2.82, 3.06, 36.64], [0.8, 5.17, 36.64], [2.82, 0.96, 34.68], [0.8, 3.06, 34.56], [2.79, 5.17, 31.99], [0.8, 3.09, 31.91], [2.79, 5.2, 29.89], [0.76, 5.17, 29.89], [2.83, 3.11, 29.88], [0.86, 3.02, 28.0], [2.92, 0.94, 27.96], [2.82, 0.97, 45.35], [0.8, 19.87, 45.26], [2.82, 0.97, 43.31], [0.8, 0.96, 43.3], [2.82, 19.87, 43.31], [0.8, 19.87, 41.35], [2.82, 0.97, 41.23], [0.8, 19.87, 38.72], [2.82, 0.96, 38.6], [0.8, 19.87, 36.64], [2.82, 19.87, 36.64], [0.8, 0.96, 36.64], [2.82, 17.77, 34.68], [0.8, 19.87, 34.56], [2.85, 1.02, 32.06], [0.82, 19.88, 31.94], [2.85, 0.97, 29.98], [0.84, 0.98, 30.04], [2.84, 19.86, 30.03], [0.7, 19.82, 28.04], [2.83, 17.74, 27.97], [2.82, 17.77, 45.35], [0.8, 15.67, 45.26], [2.82, 17.77, 43.31], [0.8, 17.77, 43.3], [2.82, 15.67, 43.31], [0.8, 15.67, 41.35], [2.82, 17.77, 41.23], [0.8, 15.67, 38.72], [2.82, 17.77, 38.6], [0.8, 15.67, 36.64], [2.82, 15.67, 36.64], [0.8, 17.77, 36.64], [2.82, 13.57, 34.68], [0.8, 15.67, 34.56], [2.83, 17.72, 32.07], [0.79, 15.65, 31.94], [2.83, 17.76, 30.01], [0.81, 17.75, 30.03], [2.82, 15.62, 29.94], [0.93, 15.7, 28.05], [2.72, 13.43, 27.79], [2.82, 13.57, 45.35], [0.8, 11.47, 45.26], [2.82, 13.57, 43.31], [0.8, 13.57, 43.3], [2.82, 11.47, 43.31], [0.8, 11.47, 41.35], [2.82, 13.57, 41.23], [0.8, 11.47, 38.72], [2.82, 13.57, 38.6], [0.8, 11.47, 36.64], [2.82, 11.47, 36.64], [0.8, 13.57, 36.64], [2.82, 9.37, 34.68], [0.8, 11.47, 34.56], [2.8, 13.57, 32.03], [0.8, 11.48, 31.96], [2.8, 13.55, 29.94], [0.78, 13.57, 29.92], [2.82, 11.47, 30.05], [0.74, 11.41, 28.12], [2.92, 9.42, 27.96]], "largest_force_eV_per_A": 0.031}, "run_times": ["structure search with the learned potential PET-MAD and D3 (195 atoms): 370 s on 16 vCPUs (AMD EPYC).", "r²SCAN+rVV10 potentials and edges of a bulk crystal in our DFT code, 2 runs (5 to 7 atoms): 5 s each on 16 vCPUs (AMD EPYC).", "HSE06 band edges of a bulk crystal in our DFT code, 2 runs (5 to 7 atoms): 8 s each on 16 vCPUs (AMD EPYC, Intel Xeon).", "r²SCAN+rVV10 relaxation of a slab in our DFT code, 3 runs (90 to 195 atoms): 141 to 813 s each on 16 vCPUs (AMD EPYC, Intel Xeon).", "r²SCAN+rVV10 single point of a slab in our DFT code, 3 runs (90 to 195 atoms): 70 to 350 s each on 16 vCPUs (AMD EPYC)."]}